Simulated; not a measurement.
{"material": "amorphous Si₈₅La₁₅ oxide", "family": "silicate, aluminate and oxynitride glasses", "design": {"Al": 0, "Mg": 0, "Sr": 0, "La": 15, "Y": 0, "Sc": 0, "Ta": 0, "Ti": 0, "nitrogen": 0}, "nominal_atomic_percent": {"Si": 29.06, "La": 5.13, "O": 65.81}, "method": "One small cell of this glass, which a learned potential quenched from the melt. r²SCAN in the DFT code relaxed the atoms without spin, in a cell whose volume the potential had set, and HSE06 was run on the result. A gap lies between a cell's highest filled and lowest empty levels at Γ, so tail and defect states count. The formation energy is from the elements' crystals and O₂ and N₂ molecules, with no correction. The quench is many orders of magnitude faster than any real melt's, and the glass has no hydrogen or pores, so a deposited film may be denser or lighter. This composition may crystallise or unmix when it is really melted.", "check_against_measurements": "None of these values has been checked against measurements.", "atoms_in_the_cell": {"La": 4, "O": 52, "Si": 23}, "shows_crystalline_order": false, "formation_energy_ev_per_atom": -3.037, "r2scan_gap_ev": 4.98, "hse06_gap_ev": 6.149, "relaxation": {"converged": true, "steps": 8, "energy_change_ev": -0.126, "largest_force_left_ev_per_angstrom": 0.033}, "structure_from_the_learned_potential": {"cubic_cell_side_angstrom": 10.651, "positions_angstrom": {"La": [[4.241, 2.166, 0.092], [1.716, 9.712, 10.246], [6.711, 0.453, 3.213], [7.406, 6.666, 4.899]], "O": [[6.98, 0.143, 5.93], [5.792, 8.622, 9.754], [8.587, 5.699, 6.51], [3.221, 8.352, 9.363], [3.868, 4.108, 1.892], [4.938, 4.467, 6.76], [2.668, 6.261, 5.706], [0.443, 6.252, 7.343], [8.337, 0.972, 8.004], [6.544, 0.561, 10.112], [8.771, 0.884, 2.509], [4.275, 0.19, 6.17], [5.724, 2.27, 5.414], [3.791, 6.788, 3.377], [5.068, 9.58, 2.873], [0.237, 10.398, 3.668], [1.585, 3.375, 0.996], [0.496, 0.826, 1.255], [2.635, 8.669, 1.994], [5.264, 7.118, 5.521], [7.582, 2.92, 9.563], [3.311, 3.08, 5.071], [3.038, 0.187, 3.738], [0.834, 2.133, 4.536], [3.124, 8.672, 5.187], [1.611, 0.053, 5.911], [8.296, 9.383, 9.601], [8.351, 5.302, 3.301], [4.567, 3.741, 9.295], [5.399, 4.433, 4.095], [9.092, 7.135, 8.674], [3.513, 0.203, 1.096], [8.75, 9.175, 7.032], [6.347, 5.058, 1.686], [2.116, 6.035, 1.51], [7.984, 8.612, 3.542], [8.214, 7.016, 1.328], [1.942, 1.49, 9.91], [8.716, 4.544, 0.661], [5.759, 2.466, 2.195], [4.91, 6.317, 8.817], [10.099, 2.576, 10.273], [1.676, 4.328, 3.446], [2.704, 5.096, 8.038], [9.786, 9.217, 1.628], [4.376, 7.099, 0.719], [0.115, 9.259, 8.804], [9.503, 4.582, 8.756], [7.191, 9.437, 1.251], [9.626, 0.708, 5.759], [1.172, 4.181, 6.064], [5.804, 1.518, 7.932]], "Si": [[7.128, 1.536, 8.906], [5.415, 4.018, 2.498], [4.312, 4.908, 8.244], [9.552, 5.869, 7.765], [4.539, 7.567, 9.794], [2.264, 4.484, 1.971], [3.036, 10.257, 5.27], [0.407, 0.658, 4.994], [1.738, 3.425, 4.778], [0.842, 2.111, 0.247], [5.634, 0.994, 6.414], [9.302, 8.712, 8.537], [7.955, 5.45, 1.77], [3.269, 7.145, 1.899], [10.108, 0.055, 2.286], [8.478, 0.068, 6.664], [3.596, 9.991, 2.442], [1.753, 5.508, 6.805], [8.974, 3.7, 9.978], [3.777, 7.211, 4.973], [4.797, 3.632, 5.39], [8.342, 8.487, 1.984], [6.904, 9.603, 10.323]]}}, "structure_relaxed_by_dft": {"cubic_cell_side_angstrom": 10.651, "positions_angstrom": {"La": [[4.126, 2.212, 0.128], [1.671, 9.676, 10.271], [6.709, 0.455, 3.205], [7.47, 6.728, 4.943]], "O": [[7.013, 0.157, 5.89], [5.708, 8.654, 9.796], [8.717, 5.747, 6.503], [3.151, 8.272, 9.41], [3.848, 4.115, 1.906], [4.993, 4.449, 6.76], [2.713, 6.243, 5.734], [0.527, 6.273, 7.45], [8.338, 0.935, 8.003], [6.519, 0.576, 10.087], [8.777, 0.919, 2.53], [4.321, 0.157, 6.09], [5.709, 2.258, 5.365], [3.781, 6.758, 3.383], [5.085, 9.545, 2.901], [0.227, 10.395, 3.664], [1.605, 3.355, 1.024], [0.493, 0.828, 1.278], [2.659, 8.651, 1.966], [5.287, 7.127, 5.509], [7.59, 2.919, 9.523], [3.292, 3.097, 5.124], [3.028, 0.171, 3.677], [0.817, 2.141, 4.565], [3.129, 8.66, 5.141], [1.652, 0.052, 5.883], [8.224, 9.36, 9.567], [8.336, 5.403, 3.273], [4.654, 3.727, 9.293], [5.382, 4.423, 4.093], [9.124, 7.125, 8.716], [3.587, 0.161, 1.046], [8.721, 9.134, 7.021], [6.313, 5.056, 1.686], [2.092, 6.026, 1.521], [8.0, 8.661, 3.522], [8.131, 7.07, 1.273], [1.902, 1.492, 9.929], [8.662, 4.598, 0.638], [5.712, 2.458, 2.189], [4.927, 6.316, 8.819], [10.067, 2.6, 10.344], [1.667, 4.325, 3.476], [2.76, 5.033, 8.042], [9.776, 9.242, 1.59], [4.379, 7.033, 0.733], [0.058, 9.321, 8.802], [9.538, 4.57, 8.754], [7.187, 9.502, 1.243], [9.663, 0.656, 5.778], [1.142, 4.213, 6.09], [5.822, 1.51, 7.882]], "Si": [[7.125, 1.527, 8.886], [5.401, 4.011, 2.502], [4.368, 4.89, 8.247], [9.619, 5.883, 7.793], [4.505, 7.54, 9.817], [2.249, 4.487, 2.001], [3.057, 10.242, 5.205], [0.428, 0.638, 4.988], [1.723, 3.436, 4.822], [0.815, 2.109, 0.284], [5.66, 0.989, 6.367], [9.28, 8.706, 8.539], [7.905, 5.508, 1.755], [3.267, 7.121, 1.904], [10.085, 0.063, 2.285], [8.488, 0.037, 6.661], [3.639, 9.959, 2.405], [1.794, 5.504, 6.84], [8.956, 3.723, 9.979], [3.805, 7.196, 4.977], [4.797, 3.63, 5.388], [8.322, 8.518, 1.964], [6.859, 9.617, 10.318]]}}, "run_times": ["a learned potential's quench at 7 K/ps in LAMMPS, 4 melts to a run, 4 runs (398 to 400 atoms): 3,167 to 3,330 s each on 4 vCPUs (Intel Xeon).", "a learned potential's quench of 6 small cells in LAMMPS (79 atoms): 201 s on 4 vCPUs (AMD EPYC).", "r²SCAN relaxation, 6 runs (79 atoms): 29 to 82 s each on 16 vCPUs (AMD EPYC, Intel Xeon).", "r²SCAN single point, 6 runs (79 atoms): 8 to 13 s each on 16 vCPUs (AMD EPYC, Intel Xeon).", "HSE06 single point, 6 runs (79 atoms): 14 to 35 s each on 16 vCPUs (AMD EPYC, Intel Xeon)."]}